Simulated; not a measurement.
{"formula": "V5S6", "space_group": "P-31c", "property": "plasma frequency and Fermi velocity", "method": {"name": "r²SCAN", "program": "The DFT code and BoltzTraP2 26.3.1", "known_error": "In our tests on 28 metals, its plasma frequencies missed the measured ones by 13% in the median and were mostly too high, most of all in the magnets Fe and FeSn, at 1.7 and 2.6 times the measured."}, "notes": ["BoltzTraP2 interpolated the bands from 213 irreducible k-points. The sums over the Fermi surface are at 300 K, without spin–orbit coupling. The plasma frequency is Drude's, unscreened. All electrons are taken to have one mean free path λ, which isn't calculated. Correlations that make electrons heavier are left out.", "These are the figures of the magnetic order that is given, and can change much with that order.", "The remaining notes are on the crystal's structure and ground state.", "A non-collinear magnetic order, of which none was calculated, may be lower.", "Without a U, r²SCAN can turn an insulating sulfide or selenide with moments into a metal, as r²SCAN did GaV₄S₈ in our tests, though most such metals had no gap in HSE06 either.", "r²SCAN can give a metal moments that are too large, or that the real one lacks, and can choose the wrong order.", "r²SCAN's large moments on V made several metals' volumes over 5% too large in our tests."], "caution": "The crystal's structure or ground state is in some doubt; see the notes after the results.", "values": {"plasma_frequency_eV": 0.92, "rms_fermi_velocity_1e5_m_per_s": 1.69, "resistivity_times_mean_free_path_1e-16_ohm_m2": 105, "lowest_plasma_frequency_eV": 0.88, "highest_plasma_frequency_eV": 1.01, "resistivity_times_mean_free_path_along_best_axis_1e-16_ohm_m2": 96.4, "resistivity_times_mean_free_path_along_worst_axis_1e-16_ohm_m2": 110, "spin_polarisation_of_current_percent": 99}, "structure": {"cell": {"a": 5.998, "c": 11.537}, "sites": [["V", "2a", 0, 0, 0.25], ["V", "2b", 0, 0, 0], ["V", "2c", "1/3", "2/3", 0.25], ["V", "4f", "1/3", "2/3", 0.5058], ["S", "12i", 0.0041, 0.336, 0.124]], "relaxed_in": "r²SCAN", "starting_structure": "a guess, made by putting other elements into another crystal's structure, and relaxing or resizing it with learned potentials"}, "ground_state": {"method": "r²SCAN", "program": "dft", "energy_above_hull_meV_per_atom": 0, "magnetic_order": "ferrimagnetic", "kind_of_order_is_decided_in_this_method": false}, "notes_on_the_results": {"notes": ["The plasma frequency is 0.88 eV in the ab plane and 1.01 along c, with a root mean square of 0.92.", "The resistivity times λ is 110 × 10⁻¹⁶ Ω m² in the ab plane and 96.4 along c, with a harmonic mean of 105.", "The mean plasma frequency is 0.92 eV for the majority spin and 0.05 eV for the minority spin, which add in squares. In these sums the two spins have 0.18 and 0.01 states per eV and atom, with root-mean-square velocities of 1.72 and 0.49 × 10⁵ m/s. With one relaxation time, the current's spin polarisation is 99%, in favour of the majority spin.", "The remaining notes are on the crystal's structure and ground state.", "The magnetic order is undecided, since the lowest states are too close to rank with confidence.", "In its magnetic order, a distortion shifts atoms by up to 0.01 Å, which is averaged out in the structure that is given."]}, "run_times": {"this_property": ["r²SCAN single point with band energies, 5 runs (22 atoms, 294 k-points, spin-polarised): from 49 s (bands at 35 k-points) to 2.8 min (bands at 320 k-points) on 16 vCPUs (AMD EPYC), summing to 8.0 min.", "BoltzTraP2, band interpolation and Boltzmann transport, 3 runs (22 atoms, 14 bands): from 4 s (35 irreducible k-points) to 5 s (213 irreducible k-points) on 4 vCPUs (AMD EPYC), summing to 13 s.", "Together these used 2.2 vCPU-hours."]}}